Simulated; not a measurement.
{"formula": "Pd8Al2Se", "space_group": "P4/mmm", "property": "orbital make-up of the electronic states", "method": {"name": "r²SCAN, with Löwdin's projections of the states", "program": "our DFT code", "known_error": "In our tests on 61 crystals, our DFT code and VASP agreed within 0.05 eV on a centre and 1 point on a share nine times in ten, but another choice of orbitals often changes a share by 10 to 60% of itself, and typically moves a centre by 0.1 eV, or by 0.3 for an early metal's d and 0.7 for a metal's p."}, "notes": ["Our DFT code projects the states on free atoms' orbitals, made orthogonal by Löwdin's method, and our own script averages over energy, so counts and shares are approximate.", "A shell's centre is the mean energy of the middle 80% of its filled states, over all its element's atoms, and its marks are the means around their 10% and 90% points. Its count includes its share of the bonds, so a formally empty shell has one too.", "Energies are from the Fermi level, and states are counted down to −12 eV, or −17 for Al 3p and Se 4p. A shell may have gaps between its marks, so its centre is a mean and needn't be a level. Weight in a distant band can pull a mark far out, and the centre too.", "Densities of states are of both spins, and are converged to about 5%, except beside narrow peaks and in dips. Those at the Fermi level are averaged over about 0.1 eV, so beside a steep edge they take in its tail.", "The rest of the states lies in shells that aren't named, such as most elements' outer s, or in no orbital, as between the atoms. Most metals' empty p shells aren't projected on, so their neighbours' counts and shares take in part of that weight.", "These states are calculated without spin–orbit coupling, which would split Se 4p."], "structure": {"cell": {"a": 3.938, "c": 10.803}, "sites": [["Pd", "2e", 0, 0.5, 0.5], ["Pd", "2g", 0, 0, 0.3253], ["Pd", "4i", 0, 0.5, 0.1515], ["Al", "2h", 0.5, 0.5, 0.3281], ["Se", "1a", 0, 0, 0]], "relaxed_in": "r²SCAN", "starting_structure": "a guess, made by putting other elements into another crystal's structure, and relaxing or resizing it with learned potentials"}, "values": {"filled_shells": {"Pd 4d": {"electrons_per_atom": 9.3, "centre_eV": -3.0, "lower_mark_eV": -5.1, "upper_mark_eV": -1.1}, "Al 3p": {"electrons_per_atom": 1.9, "centre_eV": -4.01, "lower_mark_eV": -6.0, "upper_mark_eV": -1.3}, "Se 4p": {"electrons_per_atom": 4.3, "centre_eV": -5.46, "lower_mark_eV": -7.1, "upper_mark_eV": -1.2}}, "states_at_the_fermi_level_per_eV_per_atom": 0.27, "mean_states_per_eV_per_atom_in_ranges_from_the_fermi_level": {"−1.5 to 0 eV": 0.86, "−0.3 to 0 eV": 0.3, "0 to 0.3 eV": 0.24, "0 to 1.5 eV": 0.33}, "shares_at_the_fermi_level_percent": {"Pd 4d": 58, "Se 4p": 16, "Al 3p": 6, "the rest": 21}, "states_at_the_fermi_level_per_eV_per_atom_of_its_element": {"Pd 4d": 0.21, "Al 3p": 0.084, "Se 4p": 0.46}}, "ground_state": {"method": "r²SCAN", "program": "our DFT code", "energy_above_hull_meV_per_atom": 11, "magnetic_order": "none"}, "notes_on_the_results": {"notes": ["Within 1.5 eV of the Fermi level the density of states, per eV and atom and averaged over about 0.1 eV, is highest (1.47) at −1.30 eV. Within 1.5 eV of the Fermi level it is lowest (0.23) at +0.20 eV."]}, "run_times": {"this_property": ["Our DFT code, r²SCAN single point with density of states (11 atoms, 324 k-points, 1,734-point k-mesh for the density of states): 15 s on 16 vCPUs (AMD EPYC)."]}}